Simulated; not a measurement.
{"formula": "ZrNi2Zn", "space_group": "P6_3/mmc", "property": "Bader charges", "method": {"name": "r²SCAN, with Bader's analysis of the density", "program": "our DFT code", "known_error": "In our tests on over 100 crystals, our DFT code's and VASP's mean charges of an element differed by 0.01 e in the median, and by about 0.3 e at most, in perchlorates, where our DFT code's match a calculation with all the electrons."}, "notes": ["A Bader charge is not an oxidation state: in a salt it's usually smaller, and in an alloy it also counts how the atoms share the space.", "Our own script averages the atoms' charges, and gives any maximum of the density on a bond between two like atoms of a non-metal or metalloid to those atoms.", "Electrons between the atoms, as in an electride, count as an atom's unless the density has a maximum there."], "caution": "The crystal's structure or ground state is in some doubt; see the notes after the results.", "values": {"mean_charges_e": {"Zr": 1.62, "Ni": -0.8, "Zn": -0.03}, "mean_basin_volumes_Å3": {"Zr": 13.7, "Ni": 14.8, "Zn": 13.8}}, "structure": {"cell": {"a": 4.065, "c": 7.974}, "sites": [["Zr", "2c", "1/3", "2/3", 0.25], ["Ni", "4f", "1/3", "2/3", 0.5858], ["Zn", "2a", 0, 0, 0]], "relaxed_in": "r²SCAN", "starting_structure": "a guess, made by putting other elements into another crystal's structure, and relaxing or resizing it with learned potentials"}, "ground_state": {"method": "r²SCAN", "program": "our DFT code", "energy_above_hull_meV_per_atom": 0, "magnetic_order": "none"}, "notes_on_the_results": {"notes": ["The remaining notes are on the crystal's structure and ground state.", "Learned potentials relaxed some other structures of this formula and put them higher, and DFT didn't calculate them, so one may still be lower."]}, "run_times": {"this_property": ["Our DFT code, r²SCAN single point with Bader charges (8 atoms, 1,008 k-points): 29 s on 4 vCPUs (AMD EPYC)."]}}